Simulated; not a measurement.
{"formula": "Mg4P6N12Se", "space_group": "I-43m", "property": "infrared spectrum", "method": {"name": "r²SCAN, from the harmonic vibrations at Γ and the Born charges", "program": "dft", "known_error": "In our tests of r²SCAN on 200 measured infrared and Raman lines of 41 crystals, half of the frequencies were within 1.6% and nine in ten within 7%, soft ones worst, but no intensity was compared with a measurement."}, "notes": ["By symmetry, the optical modes are 3A1 + 5E, seen in Raman spectra alone; 10T2, seen in both Raman and infrared spectra; and 2A2 + 7T1, seen in neither.", "Only a few kinds of bond are examined in naming a mode's motion, so it may also stretch others.", "The lines are at their harmonic, transverse frequencies. Stability away from Γ wasn't calculated. Intensities are areas, averaged over directions and for a mole of the formula as it's written. A relative one has the largest as 100, and is null where symmetry forbids the line. Only the main shares of the kinetic energy are given.", "The remaining notes are on the crystal's structure and ground state.", "The gap in r²SCAN is typically 20 to 30% too narrow, by our tests."], "values": {"infrared_active_lines": 10, "strongest_line_cm-1": 1036, "its_intensity_km_per_mol": 14412, "total_intensity_km_per_mol": 28391, "highest_polar_longitudinal_frequency_cm-1": 1173, "lines": [{"frequency_cm-1": 134, "symmetry": "T2", "relative_intensity": 0, "raman_active": true, "kinetic_energy": "Se 71%"}, {"frequency_cm-1": 171, "symmetry": "T1", "relative_intensity": null, "raman_active": false, "kinetic_energy": "N 38%, Mg 37%, P 25%"}, {"frequency_cm-1": 207, "symmetry": "T2", "relative_intensity": 3, "raman_active": true, "kinetic_energy": "N 66%, Mg 21%"}, {"frequency_cm-1": 288, "symmetry": "E", "relative_intensity": null, "raman_active": true, "kinetic_energy": "Mg 95%"}, {"frequency_cm-1": 293, "symmetry": "T2", "relative_intensity": 1, "raman_active": true, "kinetic_energy": "Mg 78%"}, {"frequency_cm-1": 295, "symmetry": "A1", "relative_intensity": null, "raman_active": true, "kinetic_energy": "Mg 79%, N 21%"}, {"frequency_cm-1": 296, "symmetry": "A2", "relative_intensity": null, "raman_active": false, "kinetic_energy": "P 78%, N 22%"}, {"frequency_cm-1": 301, "symmetry": "T1", "relative_intensity": null, "raman_active": false, "kinetic_energy": "N 44%, Mg 31%, P 25%"}, {"frequency_cm-1": 330, "symmetry": "T2", "relative_intensity": 7, "raman_active": true, "kinetic_energy": "Mg 47%, N 43%"}, {"frequency_cm-1": 399, "symmetry": "T1", "relative_intensity": null, "raman_active": false, "kinetic_energy": "N 47%, P 37%, Mg 17%"}, {"frequency_cm-1": 403, "symmetry": "E", "relative_intensity": null, "raman_active": true, "kinetic_energy": "N 78%, P 21%"}, {"frequency_cm-1": 423, "symmetry": "A1", "relative_intensity": null, "raman_active": true, "kinetic_energy": "N 82%, Mg 18%"}, {"frequency_cm-1": 448, "symmetry": "T2", "relative_intensity": 4, "raman_active": true, "kinetic_energy": "N 76%"}, {"frequency_cm-1": 534, "symmetry": "T1", "relative_intensity": null, "raman_active": false, "kinetic_energy": "P 54%, N 33%"}, {"frequency_cm-1": 563, "symmetry": "T2", "relative_intensity": 27, "raman_active": true, "kinetic_energy": "P 48%, N 48%"}, {"frequency_cm-1": 604, "symmetry": "T2", "relative_intensity": 11, "raman_active": true, "kinetic_energy": "N 47%, P 44%"}, {"frequency_cm-1": 673, "symmetry": "E", "relative_intensity": null, "raman_active": true, "kinetic_energy": "P 53%, N 45%"}, {"frequency_cm-1": 706, "symmetry": "A1", "relative_intensity": null, "raman_active": true, "kinetic_energy": "N 97%"}, {"frequency_cm-1": 728, "symmetry": "T1", "relative_intensity": null, "raman_active": false, "kinetic_energy": "N 71%, P 28%"}, {"frequency_cm-1": 750, "symmetry": "E", "relative_intensity": null, "raman_active": true, "kinetic_energy": "N 84%"}, {"frequency_cm-1": 844, "symmetry": "T2", "relative_intensity": 32, "raman_active": true, "kinetic_energy": "P 58%, N 42%", "motion": "stretches P–N"}, {"frequency_cm-1": 890, "symmetry": "T2", "relative_intensity": 12, "raman_active": true, "kinetic_energy": "P 50%, N 50%", "motion": "stretches P–N"}, {"frequency_cm-1": 983, "symmetry": "A2", "relative_intensity": null, "raman_active": false, "kinetic_energy": "N 78%, P 22%", "motion": "stretches P–N"}, {"frequency_cm-1": 1036, "symmetry": "T2", "relative_intensity": 100, "raman_active": true, "kinetic_energy": "N 84%, P 16%", "motion": "stretches P–N"}, {"frequency_cm-1": 1053, "symmetry": "T1", "relative_intensity": null, "raman_active": false, "kinetic_energy": "N 84%, P 16%", "motion": "stretches P–N"}, {"frequency_cm-1": 1145, "symmetry": "E", "relative_intensity": null, "raman_active": true, "kinetic_energy": "N 89%", "motion": "stretches P–N"}, {"frequency_cm-1": 1170, "symmetry": "T1", "relative_intensity": null, "raman_active": false, "kinetic_energy": "N 84%, P 16%", "motion": "stretches P–N"}]}, "structure": {"cell": {"a": 8.331}, "sites": [["Mg", "8c", 0.177, 0.177, 0.177], ["P", "12d", 0.25, 0.5, 0], ["N", "24g", 0.1436, 0.1436, 0.4202], ["Se", "2a", 0, 0, 0]], "relaxed_in": "r²SCAN", "starting_structure": "a guess, made by putting other elements into another crystal's structure, and relaxing or resizing it with learned potentials"}, "ground_state": {"method": "r²SCAN", "program": "dft", "energy_above_hull_meV_per_atom": 0, "magnetic_order": "none"}, "notes_on_the_results": {"notes": ["The Born charges, as means over directions and each element's atoms, are 2.00 for Mg, 3.89 for P, −2.49 for N and −1.52 for Se. A line's dipole needn't follow from the mean Born charges, since their principal values run from −3.77 to −1.62 for N. A flat surface's strongest phonon polariton, at which the permittivity is −1, lies at 1141 cm⁻¹."]}, "run_times": {"this_property": ["r²SCAN DFPT Γ-point phonons, permittivity and Born charges with their ground state (23 atoms, 32 k-points, further k-points of its own for the field's response): 27 s on 16 vCPUs (AMD EPYC)."]}}